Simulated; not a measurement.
{"subject": "Diffusion of Cl as an interstitial along the (11-22) twin boundary of TaN (WC type)", "series": ["Interstitials diffusing along the (11-22) twin boundary of TaN (WC type), in which the moving element changes", "Diffusion of Cl as an interstitial along grain boundaries of TaN (WC type), in which the boundary changes"], "method": "Plane-wave PAW r²SCAN, at a cutoff of 510 eV, with no spin–orbit coupling, zero-point energy, tunnelling or entropy. The periodic cell has 208 sites and one defect, 9.7 Å from its images. Its size is fixed, as are the atoms at its second boundary, 14.3 Å away. The perfect crystal's cell has 128 sites, and meshes that are about as dense. The perfect crystal's lowest form was also relaxed in r²SCAN in a cell of 432 sites. That changes its lowest energy by -0.23 eV in r²SCAN, and the segregation energies count from there. PBEsol and RPBE take r²SCAN's change. The perfect crystal's barriers are still the smaller cell's. A learned potential proposed the defect's forms and the hops between them, some of several atoms at once, within about 4.5 Å of the boundary. An optimiser of ours then relaxed on r²SCAN's forces the forms that might be lowest, and the forms and saddles of the lowest routes, aiming at 0.03 eV/Å, on 4 k-points and with a Gaussian smearing of 0.25 eV. Those runs had no spin. Hops in which atoms pass from site to site in a ring round the cell were left out. Each relaxed hop was traced from end to end, in steps that move no atom by more than about 1 Å, so a short one may have no points but its ends and its top. No frequencies were calculated. Each energy is a single point on 24 k-points, with a search for lower electronic states, extrapolated from a smearing of 0.15 eV. There the program solves a few k-points and interpolates to the rest, and the search's trials take a coarser mesh. The other methods are such single points on r²SCAN's deciding structures, on 24 k-points, scaled to their own volume of TaN: PBEsol (480 eV, lengths × 0.9954) and RPBE (480 eV, lengths × 1.0098). Lengths, charges and moments are r²SCAN's. A route is a chain of hops that carries Cl on without end, at least partly along the named direction, and its migration barrier is its highest point over that defect's lowest form. Each migration barrier counts from the lowest state in its own cell, so where the boundary binds the mover it can have a higher one than the crystal and still carry more.", "known_errors": "In random cases without a gap, a second search, twice as hard and on another potential, changed the easiest direction's value by 0.03 eV on average (2% of the mean value), and by over 0.1 eV in 4 of 32, and the other direction's by 0.02 eV on average (1% of the mean value), and by over 0.1 eV in 3 of 32. In tests, mostly of metals' grain boundaries, a new search in a cell of about twice the area changed the easiest direction's value by 0.15 eV on average (8% of the mean value), and by over 0.1 eV in 7 of 12, and the other direction's by 0.13 eV on average (6% of the mean value), and by over 0.1 eV in 3 of 11. One ordered boundary or interface at 0 K isn't a real one, which is more disordered and has many routes. ", "lab_check": "Too few measurements could be compared to pass or fail our migration barriers in conducting compounds. The mean error of r²SCAN was 1.56 eV for 3 loosely measured activation energies of guests in films of TiN (205% of their size, with all of ours too high). Such measurements disagree widely, and a film may have open gaps between its grains.", "clean_boundary": {"method": "r²SCAN", "crystal": "WC type", "disorientation_deg": 103.69, "energy_J_m2": 2.874, "excess_volume_A": 0.91, "work_of_separation_J_m2": 3.83, "roomiest_hole_radius_A": 2.39, "roomiest_hole_radius_in_the_bulk_A": 1.84, "repeat_in_coincidence_cells": 1, "found_by": "A search of 1,150 trials on interatomic potentials, ranked by the learned PET-MAD, varied the grains' slide, the boundary's number of atoms and its repeat, at the crystal's composition. r²SCAN relaxed the lowest candidates, and this is the lowest of those that ended soundly, or the simplest that ties with it."}, "doubts": ["Some of these results are doubtful; see the notes after them."], "in_the_perfect_crystal": [{"defect": "Cl as an interstitial", "searched": {"PET-MAD": {"starts": 33, "forms": 4, "paths": 161}, "r²SCAN": {"forms": 2, "paths": 2, "further_tops_looked_at": 1}}, "forms": [{"form": "A", "Cl": {"neighbours_A": {"Ta": [2.24, 2.33, 2.34, 2.34, 2.49, 2.49], "N": [2.3]}, "next_atom_beyond_those_A": 2.83, "Voronoi_volume_A3": 11.8, "Bader_charge_e": -0.95}, "antisites": ["Cl on N"], "atoms_between_sites": ["N"], "host_atoms_well_off_their_sites": 1, "over_the_lowest_form_eV": {"r²SCAN": 0.0}}, {"form": "B", "Cl": {"neighbours_A": {"Ta": [2.14, 2.14, 2.14], "N": [2.18, 2.18, 2.18]}, "next_atom_beyond_those_A": 2.76, "Voronoi_volume_A3": 9.7, "Bader_charge_e": -0.73}, "over_the_lowest_form_eV": {"r²SCAN": 2.86}}], "main_hops": [{"hop": 1, "between_forms": ["B", "B"], "atoms_that_move_A": [["Cl", 1.43]], "Cl_at_the_top": {"neighbours_A": {"Ta": [2.09, 2.09, 2.09], "N": [2.41, 2.41, 2.41, 2.41, 2.41, 2.41]}, "next_atom_beyond_those_A": 3.35, "Voronoi_volume_A3": 9.6, "Bader_charge_e": -0.59}, "top_over_its_two_ends_eV": {"r²SCAN": [0.25, 0.25]}, "top_over_the_lowest_form_eV": {"r²SCAN": 3.11}}, {"hop": 2, "between_forms": ["B", "B"], "atoms_that_move_A": [["Cl", 1.45]], "Cl_at_the_top": {"neighbours_A": {"N": [2.1, 2.11, 2.12], "Ta": [2.3, 2.3, 2.32, 2.32, 2.33, 2.33]}, "next_atom_beyond_those_A": 3.28, "Voronoi_volume_A3": 9.1, "Bader_charge_e": -1.01}, "top_over_its_two_ends_eV": {"r²SCAN": [1.32, 1.32]}, "top_over_the_lowest_form_eV": {"r²SCAN": 4.17}}], "lowest_route_in_any_direction": {"hops_in_a_repeat": 2, "repeat_A": 2.88, "highest_hop": 2, "migration_barrier_eV": {"r²SCAN": 4.17, "PBEsol": 3.6, "RPBE": 3.66}}}], "at_the_boundary": [{"defect": "Cl as an interstitial", "searched": {"PET-MAD": {"starts": 96, "forms": 47, "paths": 265}, "r²SCAN": {"forms": 6, "paths": 14, "further_tops_looked_at": 13}}, "forms": [{"form": "A", "Cl": {"height_A": 0.0, "neighbours_A": {"Ta": [2.39, 2.46, 2.54, 2.66, 2.95, 2.97], "N": [2.52, 2.63, 2.66, 2.86, 2.99, 3.04]}, "next_atom_beyond_those_A": 3.43, "Voronoi_volume_A3": 15.4, "Bader_charge_e": -0.84, "moment_muB": -0.0}, "over_the_lowest_form_eV": {"r²SCAN": 0.0}}, {"form": "B", "Cl": {"height_A": 0.01, "neighbours_A": {"Ta": [2.42, 2.46, 2.55, 2.61, 2.88], "N": [2.56, 2.6, 2.62, 2.96, 3.05, 3.08]}, "next_atom_beyond_those_A": 3.39, "Voronoi_volume_A3": 15.7, "Bader_charge_e": -0.81}, "atoms_between_sites": ["Cl", "Ta"], "host_atoms_well_off_their_sites": 1, "over_the_lowest_form_eV": {"r²SCAN": 0.73}}, {"form": "C", "Cl": {"height_A": 0.02, "neighbours_A": {"Ta": [2.29, 2.4, 2.55, 2.77], "N": [2.34, 2.8, 2.83, 2.87]}, "next_atom_beyond_those_A": 3.06, "Voronoi_volume_A3": 15.7, "Bader_charge_e": -0.72, "moment_muB": 0.0}, "atoms_between_sites": ["Cl", "Ta"], "host_atoms_well_off_their_sites": 1, "over_the_lowest_form_eV": {"r²SCAN": 0.86}}, {"form": "D", "Cl": {"height_A": 0.99, "neighbours_A": {"N": [2.42, 2.47, 2.58, 2.74, 2.85, 3.03], "Ta": [2.44, 2.46, 2.66, 2.78]}, "next_atom_beyond_those_A": 3.21, "Voronoi_volume_A3": 15.8, "Bader_charge_e": -0.66, "moment_muB": -0.01}, "atoms_between_sites": ["Cl", "N", "Ta"], "host_atoms_well_off_their_sites": 2, "over_the_lowest_form_eV": {"r²SCAN": 2.69}}, {"form": "E", "Cl": {"height_A": 0.99, "neighbours_A": {"N": [2.42, 2.46, 2.58, 2.75, 2.85, 3.02], "Ta": [2.44, 2.46, 2.66, 2.77]}, "next_atom_beyond_those_A": 3.21, "Voronoi_volume_A3": 15.8, "Bader_charge_e": -0.66, "moment_muB": -0.01}, "atoms_between_sites": ["Cl", "N", "Ta"], "host_atoms_well_off_their_sites": 2, "over_the_lowest_form_eV": {"r²SCAN": 2.7}}], "main_hops": [{"hop": 1, "between_forms": ["A", "A"], "atoms_that_move_A": [["Cl", 2.27]], "Cl_at_the_top": {"height_A": 0.01, "neighbours_A": {"Ta": [2.3, 2.39, 2.56, 2.64], "N": [2.4, 2.73, 2.73, 2.87, 2.99]}, "next_atom_beyond_those_A": 3.35, "Voronoi_volume_A3": 15.9, "Bader_charge_e": -0.76, "moment_muB": 0.01}, "top_over_its_two_ends_eV": {"r²SCAN": [0.45, 0.45]}, "top_over_the_lowest_form_eV": {"r²SCAN": 0.45}}, {"hop": 2, "between_forms": ["A", "C"], "atoms_that_move_A": [["Ta", 1.85], ["Cl", 1.09]], "Cl_at_the_top": {"height_A": 0.01, "neighbours_A": {"Ta": [2.32, 2.51, 2.52, 2.56], "N": [2.42, 2.67, 2.82, 2.85, 2.92]}, "next_atom_beyond_those_A": 3.01, "Voronoi_volume_A3": 15.2, "Bader_charge_e": -0.8, "moment_muB": 0.01}, "top_over_its_two_ends_eV": {"r²SCAN": [1.97, 1.12]}, "top_over_the_lowest_form_eV": {"r²SCAN": 1.97}}, {"hop": 3, "between_forms": ["C", "E"], "atoms_that_move_A": [["Cl", 2.73], ["N", 1.03]], "Cl_at_the_top": {"height_A": 0.57, "neighbours_A": {"N": [2.38, 2.39, 2.54], "Ta": [2.41, 2.55, 2.57, 2.79]}, "next_atom_beyond_those_A": 3.04, "Voronoi_volume_A3": 16.6, "Bader_charge_e": -0.68, "moment_muB": 0.01}, "top_over_its_two_ends_eV": {"r²SCAN": [2.16, 0.32]}, "top_over_the_lowest_form_eV": {"r²SCAN": 3.01}}, {"hop": 4, "between_forms": ["B", "D"], "atoms_that_move_A": [["Cl", 2.24], ["N", 0.96]], "Cl_at_the_top": {"height_A": 0.84, "neighbours_A": {"N": [2.36, 2.49, 2.5, 2.65, 2.78], "Ta": [2.42, 2.52, 2.62, 2.86]}, "next_atom_beyond_those_A": 3.17, "Voronoi_volume_A3": 15.4, "Bader_charge_e": -0.64}, "top_over_its_two_ends_eV": {"r²SCAN": [2.32, 0.36]}, "top_over_the_lowest_form_eV": {"r²SCAN": 3.05}}], "lowest_route_along_[1-100]": {"hops_in_a_repeat": 5, "repeat_A": {"[1-100]": 5.09, "[11-2-3]": 0.0}, "highest_hop": 4, "migration_barrier_eV": {"r²SCAN": 3.05, "PBEsol": 3.27, "RPBE": 2.68}}, "lowest_route_along_[11-2-3]": {"hops_in_a_repeat": 2, "repeat_A": {"[1-100]": 0.0, "[11-2-3]": 4.12}, "highest_hop": 1, "migration_barrier_eV": {"r²SCAN": 0.45, "PBEsol": 0.46, "RPBE": 0.41}}}], "result": {"in the perfect crystal": {"migration_barrier_eV": {"r²SCAN": 4.17, "PBEsol": 3.6, "RPBE": 3.66}}, "along [1-100]": {"migration_barrier_eV": {"r²SCAN": 3.05, "PBEsol": 3.27, "RPBE": 2.68}}, "along [11-2-3]": {"migration_barrier_eV": {"r²SCAN": 0.45, "PBEsol": 0.46, "RPBE": 0.41}}, "segregation_energy_eV_negative_if_bound": {"r²SCAN": -8.99, "PBEsol": -8.84, "RPBE": -8.27}, "easiest_top_over_the_lowest_state_in_the_perfect_crystal_eV": {"r²SCAN": -8.54, "PBEsol": -8.38, "RPBE": -7.86}, "easiest_direction_less_the_perfect_crystal_eV": {"r²SCAN": -3.73, "PBEsol": -3.14, "RPBE": -3.25}, "agreement": "The methods agree on the sign. In r²SCAN, PBEsol and RPBE the migration barrier is lower along the boundary. They span 0.59 eV, or 16% of the largest.", "with_the_segregation_energy_counted": {"about": "That difference plus the segregation energy is the change in the activation energy of the flux that this defect carries, while it's dilute and in equilibrium with the perfect crystal. A strongly bound one soon fills its sites, and then gains less. Another defect may carry more.", "easiest_direction_less_the_perfect_crystal_eV": {"r²SCAN": -12.72, "PBEsol": -11.98, "RPBE": -11.52}, "agreement": "The methods agree on the sign. In r²SCAN, PBEsol and RPBE that flux has a lower activation energy along the boundary. They span 1.20 eV, or 9% of the largest."}, "log10_rates": {"about": "The common logarithm of (kT/h) exp(−E/kT), per second, with that migration barrier as E. The prefactor is assumed, and entropies and correlation are left out, so it may be off by a few powers of ten. It's for a defect that is already there.", "at_100_C": {"easiest direction": {"r²SCAN": 6.8, "PBEsol": 6.7, "RPBE": 7.4, "spread": 0.7}, "perfect crystal": {"r²SCAN": -43.4, "PBEsol": -35.7, "RPBE": -36.5, "spread": 7.7}}, "at_400_C": {"easiest direction": {"r²SCAN": 9.8, "PBEsol": 9.7, "RPBE": 10.1, "spread": 0.4}, "perfect crystal": {"r²SCAN": -18.1, "PBEsol": -13.8, "RPBE": -14.3, "spread": 4.3}}}}, "structures": {"of": "Cl as an interstitial, at the boundary, relaxed in r²SCAN", "cell_A": [[5.0862, 8.2328, 0.0], [-5.0862, 8.2328, 0.0], [0.0, 0.0, 28.5734]], "boundary_at_z_A": 14.29, "symbols": "Ta N Ta Ta N Ta Ta N Ta Ta N Ta Ta N Ta Ta N Ta Ta N Ta Ta N Ta N N Ta N Ta N Ta N Ta N Ta N Ta N Ta Ta N Ta N N Ta N Ta Ta N Ta N N Ta N Ta N Ta N Ta N Ta N Ta N Ta Ta N Ta N N N N Ta N Ta N Ta N Ta N Ta N Ta N Ta Ta N Ta N N Ta N Ta Ta N Ta N N Ta N Ta N Ta N Ta N Ta N Ta N Ta Ta N Ta N N N N Ta N Ta N Ta N Ta N Ta N Ta N Ta Ta N Ta N N Ta N Ta Ta N Ta N N Ta N Ta N Ta N Ta N Ta N Ta N Ta Ta N Ta N N N N Ta N Ta N Ta N Ta N Ta N Ta N Ta Ta N Ta N N Ta N Ta Ta N Ta N N Ta N Ta N Ta N Ta N Ta N Ta N Ta Ta N Ta N N Cl", "lowest_form_A": [[1.9, 0.88, 0.98], [2.83, 2.82, 1.04], [4.6, 1.99, 1.97], [0.49, 4.05, 26.61], [2.25, 0.76, 27.53], [3.19, 2.94, 27.6], [1.9, 5.0, 0.98], [2.83, 6.94, 1.04], [4.6, 6.11, 1.97], [0.49, 8.16, 26.61], [2.25, 4.88, 27.53], [3.19, 7.05, 27.6], [1.9, 9.11, 0.98], [2.83, 11.05, 1.04], [4.6, 10.22, 1.97], [0.49, 12.28, 26.61], [2.25, 8.99, 27.53], [3.19, 11.17, 27.6], [1.9, 13.23, 0.98], [2.83, 15.17, 1.04], [4.6, 14.34, 1.97], [0.49, 16.4, 26.61], [2.25, 13.11, 27.53], [3.19, 15.29, 27.6], [0.36, 3.99, 2.12], [2.88, 0.93, 3.0], [2.03, 2.99, 3.02], [0.33, 2.01, 4.04], [4.59, 4.07, 4.04], [2.88, 3.05, 5.08], [2.04, 1.0, 5.08], [0.34, 4.11, 6.1], [4.58, 2.05, 6.1], [2.89, 1.04, 7.13], [2.04, 3.1, 7.13], [0.34, 2.09, 8.16], [4.58, 0.03, 8.15], [2.88, 3.15, 9.18], [2.04, 1.09, 9.18], [4.59, 2.14, 10.2], [0.33, 0.07, 10.22], [2.03, 3.21, 11.25], [2.88, 1.16, 11.27], [0.36, 2.22, 12.16], [4.6, 0.08, 12.25], [2.83, 3.44, 13.24], [1.84, 1.18, 13.3], [3.1, 3.26, 15.28], [2.18, 1.24, 15.36], [0.5, 2.1, 16.28], [4.72, 0.04, 16.5], [2.19, 3.17, 17.32], [3.05, 1.09, 17.34], [4.75, 2.09, 18.38], [0.5, 0.02, 18.36], [2.2, 1.05, 19.4], [3.04, 3.11, 19.39], [4.74, 0.0, 20.43], [0.51, 2.06, 20.42], [2.2, 3.07, 21.45], [3.05, 1.01, 21.45], [4.74, 2.03, 22.48], [0.51, 4.09, 22.48], [2.2, 0.98, 23.5], [3.04, 3.04, 23.5], [0.5, 2.0, 24.53], [4.76, 4.05, 24.53], [3.06, 0.93, 25.55], [2.2, 2.98, 25.58], [4.72, 1.93, 26.46], [0.36, 8.1, 2.12], [2.88, 5.04, 3.0], [2.03, 7.11, 3.02], [0.33, 6.12, 4.04], [4.59, 8.19, 4.04], [2.88, 7.17, 5.08], [2.04, 5.11, 5.08], [0.34, 8.22, 6.1], [4.58, 6.17, 6.1], [2.88, 5.16, 7.13], [2.04, 7.22, 7.13], [0.34, 6.21, 8.15], [4.58, 4.15, 8.15], [2.88, 7.26, 9.18], [2.04, 5.2, 9.18], [4.59, 6.25, 10.21], [0.33, 4.19, 10.22], [2.03, 7.32, 11.24], [2.88, 5.28, 11.25], [0.36, 6.33, 12.14], [4.6, 4.23, 12.27], [2.83, 7.47, 13.23], [1.9, 5.33, 13.3], [3.18, 7.36, 15.27], [2.23, 5.4, 15.33], [0.47, 6.22, 16.28], [4.72, 4.2, 16.41], [2.2, 7.29, 17.31], [3.05, 5.23, 17.33], [4.75, 6.21, 18.36], [0.5, 4.15, 18.36], [2.2, 5.17, 19.39], [3.05, 7.22, 19.4], [4.74, 4.12, 20.42], [0.5, 6.17, 20.42], [2.2, 7.19, 21.45], [3.05, 5.13, 21.45], [4.74, 6.14, 22.47], [0.51, 8.2, 22.48], [2.2, 5.09, 23.5], [3.04, 7.15, 23.5], [0.5, 6.12, 24.53], [4.76, 8.17, 24.53], [3.06, 5.04, 25.55], [2.2, 7.09, 25.58], [4.72, 6.04, 26.46], [0.36, 12.22, 2.12], [2.88, 9.16, 3.0], [2.03, 11.23, 3.02], [0.33, 10.24, 4.04], [4.59, 12.3, 4.04], [2.88, 11.28, 5.08], [2.04, 9.23, 5.08], [0.34, 12.34, 6.1], [4.58, 10.28, 6.1], [2.89, 9.27, 7.13], [2.04, 11.33, 7.13], [0.34, 10.32, 8.15], [4.58, 8.27, 8.16], [2.89, 11.38, 9.17], [2.05, 9.32, 9.18], [4.6, 10.36, 10.22], [0.33, 8.31, 10.21], [2.05, 11.44, 11.22], [2.9, 9.39, 11.27], [0.41, 10.48, 12.07], [4.59, 8.32, 12.31], [2.84, 11.59, 13.24], [1.95, 9.44, 13.26], [3.18, 11.45, 15.27], [2.3, 9.48, 15.36], [0.55, 10.3, 16.36], [4.73, 8.33, 16.42], [2.21, 11.39, 17.32], [3.07, 9.33, 17.35], [4.76, 10.33, 18.37], [0.5, 8.26, 18.39], [2.21, 9.29, 19.4], [3.05, 11.34, 19.4], [4.74, 8.24, 20.42], [0.5, 10.3, 20.42], [2.2, 11.31, 21.45], [3.05, 9.25, 21.45], [4.74, 10.26, 22.48], [0.51, 12.32, 22.48], [2.2, 9.21, 23.5], [3.04, 11.27, 23.5], [0.5, 10.23, 24.53], [4.76, 12.28, 24.53], [3.06, 9.16, 25.55], [2.2, 11.21, 25.58], [4.72, 10.16, 26.46], [0.36, 16.34, 2.12], [2.88, 13.28, 3.0], [2.03, 15.34, 3.02], [0.33, 14.36, 4.04], [4.59, 16.42, 4.04], [2.88, 15.4, 5.08], [2.04, 13.35, 5.08], [0.34, 16.46, 6.1], [4.58, 14.4, 6.1], [2.89, 13.39, 7.13], [2.04, 15.45, 7.13], [0.34, 14.44, 8.15], [4.58, 12.38, 8.16], [2.88, 15.5, 9.18], [2.04, 13.44, 9.18], [4.58, 14.47, 10.21], [0.33, 12.43, 10.2], [2.03, 15.55, 11.24], [2.88, 13.51, 11.26], [0.37, 14.55, 12.14], [4.6, 12.45, 12.31], [2.8, 15.71, 13.25], [1.91, 13.52, 13.3], [3.14, 15.54, 15.28], [2.23, 13.61, 15.34], [0.48, 14.44, 16.27], [4.72, 12.46, 16.42], [2.19, 15.51, 17.32], [3.05, 13.45, 17.34], [4.75, 14.44, 18.37], [0.49, 12.38, 18.36], [2.2, 13.4, 19.39], [3.04, 15.45, 19.4], [4.74, 12.35, 20.42], [0.5, 14.41, 20.42], [2.2, 15.42, 21.45], [3.05, 13.36, 21.45], [4.74, 14.38, 22.48], [0.51, 16.43, 22.47], [2.2, 13.32, 23.5], [3.04, 15.39, 23.5], [0.5, 14.35, 24.53], [4.76, 16.4, 24.53], [3.06, 13.28, 25.55], [2.2, 15.33, 25.58], [4.72, 14.28, 26.46], [4.6, 1.46, 14.29]], "top_of_the_easiest_route_A": [[1.9, 0.88, 0.98], [2.83, 2.82, 1.04], [4.6, 1.99, 1.97], [0.49, 4.05, 26.61], [2.25, 0.76, 27.53], [3.19, 2.94, 27.6], [1.9, 5.0, 0.98], [2.83, 6.94, 1.04], [4.6, 6.11, 1.97], [0.49, 8.16, 26.61], [2.25, 4.88, 27.53], [3.19, 7.05, 27.6], [1.9, 9.11, 0.98], [2.83, 11.05, 1.04], [4.6, 10.22, 1.97], [0.49, 12.28, 26.61], [2.25, 8.99, 27.53], [3.19, 11.17, 27.6], [1.9, 13.23, 0.98], [2.83, 15.17, 1.04], [4.6, 14.34, 1.97], [0.49, 16.4, 26.61], [2.25, 13.11, 27.53], [3.19, 15.29, 27.6], [0.36, 3.99, 2.12], [2.88, 0.92, 3.0], [2.02, 2.99, 3.02], [0.32, 2.0, 4.04], [4.58, 4.07, 4.04], [2.88, 3.05, 5.07], [2.03, 0.99, 5.07], [0.33, 4.1, 6.1], [4.57, 2.05, 6.1], [2.87, 1.04, 7.12], [2.02, 3.1, 7.12], [0.33, 2.09, 8.15], [4.57, 0.03, 8.14], [2.87, 3.14, 9.18], [2.02, 1.08, 9.17], [4.57, 2.14, 10.18], [0.31, 0.06, 10.21], [2.02, 3.19, 11.25], [2.85, 1.14, 11.23], [0.34, 2.2, 12.16], [4.51, 0.09, 12.13], [2.83, 3.34, 13.25], [1.86, 1.17, 13.3], [3.16, 3.28, 15.29], [2.28, 1.27, 15.33], [0.53, 2.11, 16.27], [4.72, 0.03, 16.59], [2.22, 3.18, 17.32], [3.08, 1.1, 17.34], [4.77, 2.1, 18.37], [0.52, 0.04, 18.36], [2.22, 1.06, 19.4], [3.06, 3.11, 19.4], [4.76, 0.01, 20.44], [0.52, 2.06, 20.42], [2.21, 3.08, 21.45], [3.06, 1.02, 21.45], [4.75, 2.03, 22.48], [0.52, 4.09, 22.48], [2.21, 0.98, 23.5], [3.05, 3.04, 23.5], [0.51, 2.0, 24.53], [4.76, 4.05, 24.54], [3.06, 0.93, 25.55], [2.21, 2.98, 25.58], [4.73, 1.93, 26.46], [0.36, 8.1, 2.12], [2.88, 5.04, 3.0], [2.02, 7.11, 3.02], [0.32, 6.12, 4.04], [4.58, 8.18, 4.04], [2.88, 7.16, 5.08], [2.03, 5.11, 5.07], [0.33, 8.22, 6.1], [4.57, 6.16, 6.1], [2.87, 5.16, 7.13], [2.02, 7.21, 7.12], [0.33, 6.2, 8.15], [4.57, 4.15, 8.15], [2.86, 7.26, 9.19], [2.03, 5.19, 9.18], [4.57, 6.24, 10.22], [0.32, 4.18, 10.22], [2.01, 7.31, 11.25], [2.86, 5.26, 11.27], [0.33, 6.33, 12.15], [4.58, 4.19, 12.3], [2.8, 7.46, 13.25], [1.9, 5.3, 13.31], [3.18, 7.35, 15.27], [2.25, 5.39, 15.34], [0.5, 6.21, 16.32], [4.74, 4.23, 16.42], [2.22, 7.29, 17.33], [3.07, 5.23, 17.34], [4.77, 6.22, 18.36], [0.51, 4.15, 18.37], [2.22, 5.17, 19.4], [3.06, 7.23, 19.4], [4.76, 4.13, 20.42], [0.52, 6.17, 20.43], [2.21, 7.19, 21.45], [3.06, 5.13, 21.45], [4.75, 6.15, 22.48], [0.52, 8.21, 22.48], [2.21, 5.09, 23.5], [3.05, 7.16, 23.5], [0.51, 6.12, 24.53], [4.76, 8.17, 24.54], [3.06, 5.04, 25.55], [2.21, 7.1, 25.58], [4.73, 6.04, 26.46], [0.36, 12.22, 2.12], [2.88, 9.16, 3.0], [2.02, 11.23, 3.02], [0.32, 10.24, 4.04], [4.58, 12.3, 4.04], [2.88, 11.28, 5.07], [2.03, 9.23, 5.07], [0.33, 12.34, 6.1], [4.57, 10.28, 6.1], [2.87, 9.27, 7.13], [2.03, 11.33, 7.12], [0.33, 10.32, 8.14], [4.57, 8.26, 8.15], [2.88, 11.37, 9.17], [2.03, 9.31, 9.17], [4.58, 10.35, 10.22], [0.32, 8.3, 10.17], [2.02, 11.44, 11.22], [2.88, 9.39, 11.26], [0.37, 10.45, 12.11], [4.56, 8.31, 12.31], [2.86, 11.6, 13.23], [1.99, 9.53, 13.27], [3.22, 11.46, 15.28], [2.35, 9.53, 15.37], [0.55, 10.33, 16.31], [4.75, 8.34, 16.43], [2.22, 11.41, 17.32], [3.09, 9.34, 17.35], [4.78, 10.33, 18.37], [0.53, 8.26, 18.41], [2.23, 9.3, 19.41], [3.06, 11.34, 19.4], [4.76, 8.24, 20.42], [0.52, 10.3, 20.43], [2.21, 11.31, 21.45], [3.06, 9.25, 21.45], [4.75, 10.26, 22.48], [0.52, 12.32, 22.48], [2.21, 9.21, 23.5], [3.05, 11.27, 23.5], [0.51, 10.24, 24.53], [4.76, 12.29, 24.54], [3.06, 9.16, 25.55], [2.21, 11.21, 25.58], [4.73, 10.16, 26.46], [0.36, 16.34, 2.12], [2.88, 13.28, 3.0], [2.02, 15.34, 3.02], [0.32, 14.35, 4.04], [4.58, 16.42, 4.04], [2.88, 15.4, 5.07], [2.03, 13.34, 5.07], [0.33, 16.45, 6.1], [4.57, 14.39, 6.1], [2.88, 13.38, 7.12], [2.02, 15.44, 7.12], [0.33, 14.44, 8.15], [4.57, 12.37, 8.15], [2.86, 15.49, 9.16], [2.03, 13.43, 9.17], [4.57, 14.46, 10.2], [0.32, 12.42, 10.2], [1.99, 15.53, 11.22], [2.86, 13.5, 11.25], [0.34, 14.53, 12.15], [4.59, 12.45, 12.3], [2.77, 15.7, 13.22], [1.89, 13.53, 13.3], [3.17, 15.52, 15.29], [2.24, 13.62, 15.34], [0.5, 14.46, 16.27], [4.74, 12.46, 16.44], [2.21, 15.51, 17.32], [3.06, 13.45, 17.34], [4.77, 14.44, 18.39], [0.51, 12.39, 18.36], [2.21, 13.41, 19.4], [3.05, 15.46, 19.41], [4.76, 12.35, 20.43], [0.52, 14.41, 20.42], [2.21, 15.42, 21.45], [3.06, 13.37, 21.45], [4.75, 14.38, 22.48], [0.52, 16.44, 22.48], [2.21, 13.33, 23.5], [3.05, 15.39, 23.5], [0.51, 14.35, 24.53], [4.76, 16.4, 24.54], [3.06, 13.28, 25.55], [2.21, 15.33, 25.58], [4.73, 14.28, 26.46], [5.02, 0.65, 14.3]]}, "notes_on_the_results": {"doubts": ["For Cl as an interstitial, in the perfect crystal: its lowest form has an atom on another element's site, and might come apart. Such forms weren't sought systematically, so other cells may have one that was missed. In r²SCAN, at the relaxations' settings, it lies 2.86 eV under the lowest relaxed form with none, from which its barriers would be that much lower. Its routes don't pass that form, so its barriers assume equilibrium between the forms, and leaving it may take more.", "For Cl as an interstitial, in the perfect crystal: its lowest form also has N of the clean cell over 0.7 Å from any site, as when the guest pushes an atom aside or takes its place."]}, "run_times": ["search for forms and paths on the learned potential PET-MAD (209 atoms): 9,557 s on 16 vCPUs (AMD EPYC).", "r²SCAN relaxations of forms, paths and saddles in the DFT code, 18 runs (209 atoms): 12 to 224 s each on one H100.", "force constants on the learned potential PET-MAD, from which DFT's optimiser starts, 15 runs (209 atoms): 49 to 172 s each on 8 vCPUs (AMD EPYC, Intel Xeon).", "search for forms and paths on the learned potential PET-MAD, 21 runs (129 to 209 atoms): 2 to 1,955 s each on 8 vCPUs (AMD EPYC, Intel Xeon).", "r²SCAN single point, with a search for lower electronic states, in the DFT code, 16 runs (129 to 433 atoms): 38 to 460 s each on one H100.", "PBEsol stresses of the perfect crystal, for its lattice, in the DFT code (2 atoms): 7 s on 16 vCPUs (AMD EPYC).", "PBEsol single point, with a search for lower electronic states, in the DFT code, 6 runs (129 to 209 atoms): 26 to 43 s each on one H100.", "RPBE stresses of the perfect crystal, for its lattice, in the DFT code (2 atoms): 10 s on 16 vCPUs (AMD EPYC).", "RPBE single point, with a search for lower electronic states, in the DFT code, 6 runs (129 to 209 atoms): 25 to 45 s each on one H100.", "r²SCAN single point, with a search for lower electronic states, in the DFT code, 2 runs (128 to 208 atoms): 491 to 5,314 s each on 16 vCPUs (AMD EPYC).", "PBEsol single point, with a search for lower electronic states, in the DFT code, 2 runs (128 to 208 atoms): 308 to 922 s each on 16 vCPUs (AMD EPYC).", "RPBE single point, with a search for lower electronic states, in the DFT code, 2 runs (128 to 208 atoms): 261 to 1,080 s each on 16 vCPUs (AMD EPYC).", "r²SCAN relaxations of forms, paths and saddles in the DFT code, 5 runs (129 atoms): 402 to 2,371 s each on 8 vCPUs (AMD EPYC 9755).", "r²SCAN relaxation (129 atoms): 446 s on 8 vCPUs (AMD EPYC 9755).", "r²SCAN relaxation (433 atoms): 37 s on one H100."]}